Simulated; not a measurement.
{"subject": "Diffusion of Mo along the coincidence interface of Ir(111) with Si-terminated 3C-SiC(111)", "series": ["Solutes and the host's own atoms diffusing along the coincidence interface of Ir(111) with Si-terminated 3C-SiC(111), in which the moving element changes", "Diffusion of Mo along interfaces of Ir (fcc), in which the liner or cap changes"], "method": "Plane-wave PAW r²SCAN, at a cutoff of 570 eV, with no spin–orbit coupling, zero-point energy, tunnelling or entropy. The periodic cell has 144 sites and one defect, 9.4 Å from its images. Its size is fixed, as are the atoms at its second interface, 13.2 Å away through the Ir and 10.3 Å on the other side. The perfect crystal's cell has 108 sites, and meshes that are about as dense. A learned potential proposed the defect's forms and the hops between them, some of several atoms at once, from 4.5 Å into the Ir, where heights are negative, to 1.0 Å beyond the interface. The guest wasn't tried on the sites of the SiC or inside that, where it may lie lower. An optimiser of ours then relaxed on r²SCAN's forces the forms that might be lowest, and the forms and saddles of the lowest routes, aiming at 0.03 eV/Å, on 6 k-points and with a Gaussian smearing of 0.25 eV. Those runs had no spin. Hops in which atoms pass from site to site in a ring round the cell were left out. Each relaxed hop was traced from end to end, in steps that move no atom by more than about 1 Å, so a short one may have no points but its ends and its top. No frequencies were calculated. Each energy is a single point on 31 k-points, with a search for lower electronic states, extrapolated from a smearing of 0.15 eV. There the program solves a few k-points and interpolates to the rest, and the search's trials take a coarser mesh. The other methods are such single points on r²SCAN's deciding structures, on 31 k-points, scaled to their own volume of Ir: PBEsol (390 eV, lengths × 0.9959) and RPBE (390 eV, lengths × 1.011). Lengths, charges and moments are r²SCAN's. A route is a chain of hops that carries Mo on without end, at least partly along the named direction, and its migration barrier is its highest point over that defect's lowest form. A guest and its vacancy or extra atom travel together, within about half the cell's width, so routes on which they part are left out. Each activation energy counts from the lowest state in its own cell, so where the interface binds the mover it can have a higher one than the crystal and still carry more. An activation energy adds the cost of forming that defect from the lowest state of Mo in the same cell, with the host's atoms taken from or given to the perfect crystal.", "known_errors": "In random cases without a gap, a second search, twice as hard and on another potential, changed the easiest direction's value by 0.03 eV on average (2% of the mean value), and by over 0.1 eV in 4 of 32, and the other direction's by 0.02 eV on average (1% of the mean value), and by over 0.1 eV in 3 of 32. In tests, mostly of metals' grain boundaries, a new search in a cell of about twice the area changed the easiest direction's value by 0.15 eV on average (8% of the mean value), and by over 0.1 eV in 7 of 12, and the other direction's by 0.13 eV on average (6% of the mean value), and by over 0.1 eV in 3 of 11. One ordered boundary or interface at 0 K isn't a real one, which is more disordered and has many routes.", "lab_check": "This sort missed its lab check, of activation energies along wires' interfaces. Differences between liners or caps were off by 0.39 eV, or 128% of their measured size. Real liners and caps are often amorphous, and ours are crystals.", "clean_interface": {"method": "r²SCAN", "surface_cells_of_wire_and_partner": [4, 3], "angle_between_their_shortest_lattice_vectors_deg": 30.0, "wire_strain_percent": 0, "partner_principal_strains_percent": [1.9, 1.9], "wire_thickness_A": 13.2, "partner_thickness_A": 10.3, "wire_atoms_in_a_full_layer": 12, "wire_atoms_added_at_the_interface": 0, "wires_outer_layers": [{"atoms": 12, "spacing_from_the_partners_first_layer_A": 2.29}], "pairs_across_the_interface": {"Ir-C": {"shortest_A": 2.82}, "Ir-Si": {"shortest_A": 2.41, "within_3.02_A": {"pairs_per_nm2": 23.4, "mean_A": 2.69}}}, "work_of_separation_J_m2": 4.42, "work_of_parting_one_layer_within_the_wire_J_m2": 4.22, "found_by": "learned potentials' searches over translations and the number of the wire's atoms, with the lowest forms relaxed in r²SCAN. The orientation and termination were chosen, and the interface was kept sharp."}, "in_the_perfect_crystal": [{"defect": "Mo on a site", "searched": {"PET-MAD": {"starts": 5, "forms": 1}, "r²SCAN": {"forms": 1}}, "forms": [{"form": "A", "Mo": {"neighbours_A": {"Ir": [2.7, 2.7, 2.7, 2.7, 2.7, 2.7, 2.7, 2.7, 2.7, 2.7, 2.7, 2.71]}, "next_atom_beyond_those_A": 3.84, "Voronoi_volume_A3": 14.0, "from_the_nearest_Ir_site_A": 0.0, "Bader_charge_e": 1.23}, "over_the_lowest_form_eV": {"r²SCAN": 0.0}}], "lowest_form_over_the_lowest_state_of_Mo_here_eV": {"r²SCAN": 0.0, "PBEsol": 0.0, "RPBE": 0.0}}, {"defect": "Mo in place of Ir, with one Ir vacancy", "searched": {"PET-MAD": {"starts": 20, "forms": 6, "paths": 12}, "r²SCAN": {"forms": 4, "paths": 2}}, "forms": [{"form": "A", "Mo": {"neighbours_A": {"Ir": [2.68, 2.68, 2.68, 2.68, 2.71, 2.71, 2.71, 2.72, 2.72, 2.72, 2.72, 2.76]}, "next_atom_beyond_those_A": 3.82, "Voronoi_volume_A3": 14.0, "from_the_nearest_Ir_site_A": 0.04, "Bader_charge_e": 1.24}, "emptiest_Ir_site_before_it_was_emptied": {"neighbours_A": {"Ir": [2.72, 2.72, 2.72, 2.72, 2.72, 2.72, 2.72, 2.72, 2.72, 2.72, 2.72, 2.72]}, "next_atom_beyond_those_A": 3.84, "Voronoi_volume_A3": 14.2}, "nearest_atom_to_that_site_now_A": 2.68, "Mo_to_that_A": 5.39, "over_the_lowest_form_eV": {"r²SCAN": 0.0}}, {"form": "B", "Mo": {"neighbours_A": {"Ir": [2.7, 2.7, 2.7, 2.7, 2.7, 2.7, 2.7, 2.71, 2.71, 2.71, 2.71, 2.71]}, "next_atom_beyond_those_A": 3.84, "Voronoi_volume_A3": 14.0, "from_the_nearest_Ir_site_A": 0.0, "Bader_charge_e": 1.23}, "emptiest_Ir_site_before_it_was_emptied": {"neighbours_A": {"Ir": [2.72, 2.72, 2.72, 2.72, 2.72, 2.72, 2.72, 2.72, 2.72, 2.72, 2.72, 2.72]}, "next_atom_beyond_those_A": 3.84, "Voronoi_volume_A3": 14.2}, "nearest_atom_to_that_site_now_A": 2.66, "Mo_to_that_A": 7.19, "over_the_lowest_form_eV": {"r²SCAN": 0.05}}, {"form": "C", "Mo": {"neighbours_A": {"Ir": [2.66, 2.66, 2.66, 2.66, 2.69, 2.69, 2.71, 2.73, 2.73, 2.73, 2.73]}, "next_atom_beyond_those_A": 3.77, "Voronoi_volume_A3": 15.0, "from_the_nearest_Ir_site_A": 0.05, "Bader_charge_e": 1.23}, "emptiest_Ir_site_before_it_was_emptied": {"neighbours_A": {"Ir": [2.72, 2.72, 2.72, 2.72, 2.72, 2.72, 2.72, 2.72, 2.72, 2.72, 2.72, 2.72]}, "next_atom_beyond_those_A": 3.84, "Voronoi_volume_A3": 14.2}, "nearest_atom_to_that_site_now_A": 2.67, "Mo_to_that_A": 2.67, "over_the_lowest_form_eV": {"r²SCAN": 0.25}}], "lowest_form_over_the_lowest_state_of_Mo_here_eV": {"r²SCAN": 1.59, "PBEsol": 1.84, "RPBE": 1.51}, "main_hops": [{"hop": 1, "between_forms": ["C", "C"], "atoms_that_move_A": [["Mo", 2.61]], "Mo_at_the_top": {"neighbours_A": {"Ir": [2.46, 2.46, 2.46, 2.46, 2.94, 2.95, 2.95, 2.95]}, "next_atom_beyond_those_A": 3.58, "Voronoi_volume_A3": 17.7, "Bader_charge_e": 1.22, "moment_muB": 0.59}, "top_over_its_two_ends_eV": {"r²SCAN": [2.79, 2.79]}, "top_over_the_lowest_form_eV": {"r²SCAN": 3.04}}], "lowest_route_in_any_direction": {"hops_in_a_repeat": 5, "repeat_A": 2.72, "highest_hop": 1, "migration_barrier_eV": {"r²SCAN": 3.04, "PBEsol": 3.12, "RPBE": 2.87}}}, {"defect": "Mo as an interstitial, or on a site beside an interstitial Ir atom", "not_calculated": "The learned potential put this defect's forms, and any routes that it found, over 1 eV above another's."}], "at_the_interface": [{"defect": "Mo on a site", "searched": {"PET-MAD": {"starts": 20, "forms": 4}, "r²SCAN": {"forms": 3}}, "forms": [{"form": "A", "Mo": {"height_A": -3.31, "neighbours_A": {"Ir": [2.64, 2.66, 2.67, 2.69, 2.7, 2.71, 2.71, 2.72, 2.72, 2.72, 2.73, 2.74]}, "next_atom_beyond_those_A": 3.78, "Voronoi_volume_A3": 14.0, "from_the_nearest_Ir_site_A": 0.05, "Bader_charge_e": 1.24}, "over_the_lowest_form_eV": {"r²SCAN": 0.0}}], "lowest_form_over_the_lowest_state_of_Mo_here_eV": {"r²SCAN": 0.0, "PBEsol": 0.0, "RPBE": 0.0}}, {"defect": "Mo in place of Ir, with one Ir vacancy", "searched": {"PET-MAD": {"starts": 96, "forms": 66, "paths": 148}, "r²SCAN": {"forms": 16, "paths": 10, "further_tops_looked_at": 10}}, "forms": [{"form": "A", "Mo": {"height_A": -1.11, "neighbours_A": {"Ir": [2.66, 2.66, 2.66, 2.69, 2.69, 2.69, 2.84, 2.84, 2.84], "C": [2.7], "Si": [2.95, 2.95, 2.96]}, "next_atom_beyond_those_A": 3.86, "Voronoi_volume_A3": 14.9, "from_the_nearest_Ir_site_A": 0.05, "Bader_charge_e": 1.21}, "emptiest_Ir_site_before_it_was_emptied": {"height_A": -1.15, "neighbours_A": {"Ir": [2.67, 2.67, 2.67, 2.7, 2.7, 2.7, 2.77, 2.77, 2.77], "C": [2.82], "Si": [2.97, 2.97, 2.97]}, "next_atom_beyond_those_A": 3.84, "Voronoi_volume_A3": 14.8}, "nearest_atom_to_that_site_now_A": 2.6, "Mo_to_that_A": 5.44, "over_the_lowest_form_eV": {"r²SCAN": 0.0}}, {"form": "B", "Mo": {"height_A": -1.09, "neighbours_A": {"Ir": [2.68, 2.68, 2.68, 2.69, 2.69, 2.69, 2.79, 2.79, 2.8], "C": [2.68], "Si": [2.94, 2.94, 2.94]}, "next_atom_beyond_those_A": 3.88, "Voronoi_volume_A3": 14.7, "from_the_nearest_Ir_site_A": 0.06, "Bader_charge_e": 1.19}, "emptiest_Ir_site_before_it_was_emptied": {"height_A": -1.15, "neighbours_A": {"Ir": [2.67, 2.67, 2.67, 2.7, 2.7, 2.7, 2.77, 2.77, 2.77], "C": [2.82], "Si": [2.97, 2.97, 2.97]}, "next_atom_beyond_those_A": 3.84, "Voronoi_volume_A3": 14.8}, "nearest_atom_to_that_site_now_A": 2.63, "Mo_to_that_A": 5.44, "over_the_lowest_form_eV": {"r²SCAN": 0.04}}, {"form": "C", "Mo": {"height_A": -3.31, "neighbours_A": {"Ir": [2.61, 2.63, 2.65, 2.66, 2.68, 2.72, 2.74, 2.75, 2.75, 2.76, 2.78]}, "next_atom_beyond_those_A": 3.73, "Voronoi_volume_A3": 15.0, "from_the_nearest_Ir_site_A": 0.09, "Bader_charge_e": 1.23}, "emptiest_Ir_site_before_it_was_emptied": {"height_A": -3.37, "neighbours_A": {"Ir": [2.71, 2.71, 2.71, 2.71, 2.71, 2.71, 2.72, 2.72, 2.72, 2.73, 2.73, 2.73]}, "next_atom_beyond_those_A": 3.82, "Voronoi_volume_A3": 14.2}, "nearest_atom_to_that_site_now_A": 2.64, "Mo_to_that_A": 2.65, "over_the_lowest_form_eV": {"r²SCAN": 0.51}}, {"form": "D", "Mo": {"height_A": -3.29, "neighbours_A": {"Ir": [2.63, 2.65, 2.66, 2.67, 2.7, 2.71, 2.72, 2.74, 2.74, 2.75, 2.78]}, "next_atom_beyond_those_A": 3.69, "Voronoi_volume_A3": 15.0, "from_the_nearest_Ir_site_A": 0.1, "Bader_charge_e": 1.22}, "emptiest_Ir_site_before_it_was_emptied": {"height_A": -3.35, "neighbours_A": {"Ir": [2.69, 2.7, 2.7, 2.7, 2.7, 2.71, 2.71, 2.72, 2.73, 2.73, 2.73, 2.74]}, "next_atom_beyond_those_A": 3.8, "Voronoi_volume_A3": 14.2}, "nearest_atom_to_that_site_now_A": 2.6, "Mo_to_that_A": 2.67, "over_the_lowest_form_eV": {"r²SCAN": 0.71}}], "lowest_form_over_the_lowest_state_of_Mo_here_eV": {"r²SCAN": 1.14, "PBEsol": 1.38, "RPBE": 1.12}, "main_hops": [{"hop": 1, "between_forms": ["C", "one that isn't listed"], "atoms_that_move_A": [["Ir", 2.61]], "Ir_at_the_top": {"height_A": -2.18, "neighbours_A": {"Ir": [2.5, 2.5, 2.51, 2.52, 2.67, 2.85, 2.95], "Mo": [3.01]}, "next_atom_beyond_those_A": 3.56, "Voronoi_volume_A3": 17.7, "Bader_charge_e": -0.0}, "top_over_the_lowest_form_eV": {"r²SCAN": 2.93}}, {"hop": 2, "between_forms": ["one that isn't listed", "one that isn't listed"], "atoms_that_move_A": [["Ir", 2.74]], "Ir_at_the_top": {"height_A": -0.74, "neighbours_A": {"Si": [2.27, 2.8], "Ir": [2.49, 2.52, 2.64], "C": [2.56]}, "next_atom_beyond_those_A": 3.09, "Voronoi_volume_A3": 17.8, "Bader_charge_e": -0.55}, "top_over_the_lowest_form_eV": {"r²SCAN": 2.99}}, {"hop": 3, "between_forms": ["C", "D"], "atoms_that_move_A": [["Mo", 2.59]], "Mo_at_the_top": {"height_A": -3.15, "neighbours_A": {"Ir": [2.44, 2.44, 2.46, 2.57, 2.66, 2.8]}, "next_atom_beyond_those_A": 3.11, "Voronoi_volume_A3": 17.5, "Bader_charge_e": 1.25}, "top_over_its_two_ends_eV": {"r²SCAN": [2.52, 2.33]}, "top_over_the_lowest_form_eV": {"r²SCAN": 3.04}}], "lowest_route_along_[-101]": {"hops_in_a_repeat": 15, "repeat_A": {"[-101]": 2.72, "[1-21]": 4.71}, "highest_hop": 3, "migration_barrier_eV": {"r²SCAN": 3.04, "PBEsol": 3.17, "RPBE": 2.84}}, "lowest_route_along_[1-21]": {"hops_in_a_repeat": 15, "repeat_A": {"[-101]": 2.72, "[1-21]": 4.71}, "highest_hop": 3, "migration_barrier_eV": {"r²SCAN": 3.04, "PBEsol": 3.17, "RPBE": 2.84}}}, {"defect": "Mo as an interstitial, or on a site beside an interstitial Ir atom", "not_calculated": "The learned potential put this defect's forms, and any routes that it found, over 1 eV above another's."}], "result": {"in the perfect crystal": {"carried_in_r²SCAN_by": "Mo in place of Ir, with one Ir vacancy", "activation_energy_eV": {"r²SCAN": 4.63, "PBEsol": 4.96, "RPBE": 4.38}}, "along [-101]": {"carried_in_r²SCAN_by": "Mo in place of Ir, with one Ir vacancy", "activation_energy_eV": {"r²SCAN": 4.18, "PBEsol": 4.54, "RPBE": 3.96}}, "along [1-21]": {"carried_in_r²SCAN_by": "Mo in place of Ir, with one Ir vacancy", "activation_energy_eV": {"r²SCAN": 4.18, "PBEsol": 4.54, "RPBE": 3.96}}, "segregation_energy_eV_negative_if_bound": {"r²SCAN": -0.04, "PBEsol": -0.06, "RPBE": -0.05}, "easiest_top_over_the_lowest_state_in_the_perfect_crystal_eV": {"r²SCAN": 4.14, "PBEsol": 4.49, "RPBE": 3.91}, "easiest_direction_less_the_perfect_crystal_eV": {"r²SCAN": -0.45, "PBEsol": -0.42, "RPBE": -0.42}, "agreement": "The methods agree on the sign. In r²SCAN, PBEsol and RPBE the activation energy is lower along the interface. They span 0.03 eV, or 7% of the largest.", "with_the_segregation_energy_counted": {"about": "That difference plus the segregation energy is the change in the activation energy of the flux of Mo, while it's dilute and in equilibrium with the perfect crystal. A strongly bound one soon fills its sites, and then gains less.", "easiest_direction_less_the_perfect_crystal_eV": {"r²SCAN": -0.49, "PBEsol": -0.47, "RPBE": -0.47}, "agreement": "The methods agree on the sign. In r²SCAN, PBEsol and RPBE that flux has a lower activation energy along the interface. They span 0.02 eV, or 4% of the largest."}, "log10_rates": {"about": "The common logarithm of (kT/h) exp(−E/kT), per second, with that activation energy as E. The prefactor is assumed, and entropies and correlation are left out, so it may be off by a few powers of ten.", "at_100_C": {"easiest direction": {"r²SCAN": -43.6, "PBEsol": -48.4, "RPBE": -40.6, "spread": 7.8}, "perfect crystal": {"r²SCAN": -49.6, "PBEsol": -54.1, "RPBE": -46.3, "spread": 7.8}}, "at_400_C": {"easiest direction": {"r²SCAN": -18.1, "PBEsol": -20.8, "RPBE": -16.5, "spread": 4.3}, "perfect crystal": {"r²SCAN": -21.5, "PBEsol": -24.0, "RPBE": -19.6, "spread": 4.4}}}}, "structures": {"of": "Mo in place of Ir, with one Ir vacancy, at the interface, relaxed in r²SCAN", "cell_A": [[8.1561, 4.7089, 0.0], [-8.1561, 4.7089, 0.0], [0.0, 0.0, 23.4848]], "interface_at_z_A": 11.74, "symbols": "Si Si Si C C C Si Si Si C C C Si Si Si C C C Ir Ir Ir Ir Ir Ir Ir Ir Ir Ir Ir Ir Si Si Si C C C Si Si Si C C C Si Si Si C C C Si Si Si C C C Si Si Si C C C Si Si Si C C C Si Si Si C C C Si Si Si C C C Si Si Si C C C Ir Ir Ir Ir Ir Ir Ir Ir Ir Ir Ir Ir Ir Ir Ir Ir Ir Ir Ir Ir Ir Ir Ir Ir Ir Ir Ir Ir Ir Ir Ir Ir Ir Ir Ir Ir Ir Ir Ir Ir Ir Ir Ir Ir Ir Ir Ir Ir Ir Ir Ir Ir Ir Ir Ir Ir Ir Ir Mo", "lowest_form_A": [[2.73, 1.57, 20.45], [-2.7, 4.69, 20.45], [-0.01, 3.13, 20.45], [-1.8, 3.13, 20.97], [0.91, 1.56, 21.09], [0.91, 4.7, 21.06], [0.01, 6.28, 20.45], [-5.42, 9.4, 20.45], [-2.72, 7.84, 20.45], [-4.52, 7.84, 20.97], [-1.8, 6.27, 21.09], [-1.8, 9.41, 21.06], [5.45, 6.28, 20.45], [0.02, 9.4, 20.45], [2.71, 7.84, 20.45], [0.91, 7.84, 20.97], [3.63, 6.27, 21.09], [3.63, 9.41, 21.06], [0.9, 3.14, 23.01], [2.29, 0.78, 23.01], [4.99, 0.76, 23.01], [-1.8, 3.13, 23.06], [-1.82, 7.85, 23.01], [-0.43, 5.49, 23.01], [2.27, 5.46, 23.01], [-4.52, 7.84, 23.06], [3.62, 7.85, 23.01], [5.01, 5.49, 23.01], [7.7, 5.46, 23.01], [0.91, 7.84, 23.06], [2.83, 1.56, 12.89], [2.7, 4.66, 12.86], [-0.04, 3.22, 12.89], [-1.81, 3.12, 13.59], [0.92, 1.56, 13.34], [0.92, 4.7, 13.59], [0.92, 4.7, 15.45], [-1.81, 3.13, 15.44], [0.91, 1.56, 15.37], [-0.89, 1.56, 16.03], [-0.9, 4.7, 16.04], [1.82, 3.12, 16.03], [1.82, 3.12, 17.93], [-0.89, 1.56, 17.93], [-0.9, 4.7, 17.93], [-2.72, 4.71, 18.55], [0.02, 3.13, 18.55], [2.72, 1.55, 18.55], [0.09, 6.27, 12.89], [-0.04, 9.32, 12.89], [-2.75, 7.91, 12.89], [-4.53, 7.84, 13.59], [-1.8, 6.27, 13.4], [-1.81, 9.41, 13.59], [-1.81, 9.41, 15.45], [-4.52, 7.84, 15.44], [-1.8, 6.27, 15.39], [-3.61, 6.27, 16.04], [-3.62, 9.41, 16.05], [-0.9, 7.83, 16.04], [-0.9, 7.83, 17.93], [-3.61, 6.27, 17.93], [-3.62, 9.41, 17.93], [-5.44, 9.41, 18.55], [-2.7, 7.84, 18.55], [0.0, 6.26, 18.55], [5.49, 6.27, 12.86], [5.4, 9.34, 12.89], [2.71, 7.88, 12.86], [0.92, 7.84, 13.59], [3.63, 6.27, 13.43], [3.63, 9.4, 13.59], [3.64, 9.4, 15.45], [0.92, 7.84, 15.44], [3.63, 6.27, 15.38], [1.83, 6.27, 16.05], [1.81, 9.42, 16.03], [4.54, 7.83, 16.05], [4.54, 7.83, 17.93], [1.83, 6.27, 17.93], [1.82, 9.41, 17.93], [0.0, 9.41, 18.55], [2.74, 7.84, 18.55], [5.44, 6.26, 18.55], [2.27, 2.33, 1.75], [0.91, 4.7, 1.69], [-1.81, 4.71, 1.75], [-0.43, 2.34, 1.75], [3.63, 1.56, 3.95], [2.27, 3.91, 3.94], [-0.45, 3.91, 3.95], [0.91, 1.56, 3.98], [4.99, 0.78, 6.17], [-1.82, 3.14, 6.18], [0.93, 3.13, 6.18], [2.27, 0.76, 6.18], [-1.8, 4.7, 8.4], [-0.42, 2.34, 8.44], [2.26, 2.33, 8.44], [0.93, 4.71, 8.4], [-0.41, 3.87, 10.59], [3.57, 1.55, 10.59], [2.32, 4.03, 10.58], [-0.45, 7.04, 1.75], [-1.81, 9.4, 1.69], [-4.53, 9.42, 1.75], [-3.16, 7.05, 1.75], [0.92, 6.26, 3.94], [-0.44, 8.62, 3.95], [-3.16, 8.63, 3.94], [-1.81, 6.27, 3.97], [2.27, 5.49, 6.17], [-4.51, 7.85, 6.18], [-1.79, 7.84, 6.17], [-0.45, 5.48, 6.17], [-4.52, 9.43, 8.4], [-3.17, 7.04, 8.41], [-0.45, 7.06, 8.4], [-1.82, 9.42, 8.4], [-3.14, 8.58, 10.59], [-1.8, 6.27, 10.64], [0.86, 6.27, 10.59], [-0.42, 8.68, 10.59], [4.98, 7.04, 1.75], [3.63, 9.4, 1.69], [0.91, 9.42, 1.75], [2.28, 7.05, 1.75], [6.36, 6.27, 3.94], [4.98, 8.62, 3.94], [2.27, 8.63, 3.94], [3.63, 6.27, 3.98], [7.7, 5.5, 6.18], [0.92, 7.82, 6.18], [3.64, 7.84, 6.17], [4.99, 5.48, 6.17], [0.91, 9.43, 8.44], [2.29, 7.04, 8.4], [4.97, 7.05, 8.4], [3.64, 9.39, 8.4], [2.35, 8.53, 10.58], [6.24, 6.25, 10.58], [5.02, 8.67, 10.59], [0.92, 1.56, 10.64]], "top_of_the_easiest_route_A": [[2.73, 1.57, 20.45], [-2.7, 4.69, 20.45], [-0.01, 3.13, 20.45], [-1.8, 3.13, 20.97], [0.91, 1.56, 21.09], [0.91, 4.7, 21.06], [0.01, 6.28, 20.45], [-5.42, 9.4, 20.45], [-2.72, 7.84, 20.45], [-4.52, 7.84, 20.97], [-1.8, 6.27, 21.09], [-1.8, 9.41, 21.06], [5.45, 6.28, 20.45], [0.02, 9.4, 20.45], [2.71, 7.84, 20.45], [0.91, 7.84, 20.97], [3.63, 6.27, 21.09], [3.63, 9.41, 21.06], [0.9, 3.14, 23.01], [2.29, 0.78, 23.01], [4.99, 0.76, 23.01], [-1.8, 3.13, 23.06], [-1.82, 7.85, 23.01], [-0.43, 5.49, 23.01], [2.27, 5.46, 23.01], [-4.52, 7.84, 23.06], [3.62, 7.85, 23.01], [5.01, 5.49, 23.01], [7.7, 5.46, 23.01], [0.91, 7.84, 23.06], [2.81, 1.56, 12.85], [2.7, 4.63, 12.87], [-0.02, 3.19, 12.87], [-1.8, 3.14, 13.6], [0.92, 1.56, 13.4], [0.92, 4.7, 13.58], [0.92, 4.7, 15.44], [-1.8, 3.13, 15.46], [0.92, 1.56, 15.38], [-0.88, 1.56, 16.05], [-0.9, 4.71, 16.05], [1.82, 3.12, 16.04], [1.82, 3.12, 17.93], [-0.89, 1.56, 17.94], [-0.9, 4.7, 17.94], [-2.72, 4.71, 18.55], [0.02, 3.13, 18.55], [2.72, 1.55, 18.55], [0.09, 6.27, 12.88], [-0.03, 9.34, 12.87], [-2.73, 7.9, 12.88], [-4.51, 7.83, 13.57], [-1.78, 6.29, 13.46], [-1.8, 9.41, 13.6], [-1.8, 9.41, 15.45], [-4.52, 7.83, 15.43], [-1.8, 6.28, 15.41], [-3.6, 6.27, 16.05], [-3.62, 9.41, 16.04], [-0.89, 7.84, 16.05], [-0.9, 7.84, 17.94], [-3.61, 6.27, 17.94], [-3.62, 9.41, 17.93], [-5.43, 9.41, 18.55], [-2.7, 7.84, 18.55], [0.01, 6.26, 18.55], [5.53, 6.26, 12.89], [5.43, 9.4, 12.97], [2.71, 7.9, 12.87], [0.93, 7.84, 13.57], [3.64, 6.26, 13.41], [3.63, 9.42, 13.6], [3.63, 9.41, 15.46], [0.92, 7.84, 15.44], [3.63, 6.26, 15.39], [1.83, 6.27, 16.04], [1.81, 9.41, 16.05], [4.54, 7.83, 16.04], [4.54, 7.83, 17.94], [1.83, 6.27, 17.93], [1.82, 9.41, 17.94], [0.0, 9.42, 18.56], [2.74, 7.84, 18.55], [5.44, 6.26, 18.55], [2.26, 2.34, 1.74], [0.91, 4.7, 1.67], [-1.81, 4.71, 1.75], [-0.43, 2.34, 1.76], [3.62, 1.56, 3.92], [2.26, 3.91, 3.94], [-0.46, 3.91, 3.94], [0.91, 1.55, 3.98], [4.98, 0.8, 6.16], [-1.82, 3.17, 6.25], [0.9, 3.13, 6.17], [2.27, 0.76, 6.17], [-0.44, 2.34, 8.39], [2.25, 2.28, 8.36], [0.9, 4.67, 8.36], [-0.45, 3.84, 10.59], [0.94, 1.48, 10.58], [3.6, 1.47, 10.52], [2.3, 3.89, 10.6], [-0.45, 7.04, 1.74], [-1.81, 9.41, 1.69], [-4.53, 9.42, 1.75], [-3.15, 7.05, 1.74], [0.91, 6.26, 3.94], [-0.45, 8.62, 3.94], [-3.16, 8.62, 3.93], [-1.8, 6.26, 3.95], [2.27, 5.5, 6.17], [-4.56, 7.83, 6.18], [-1.78, 7.82, 6.15], [-0.45, 5.47, 6.16], [-4.55, 9.38, 8.39], [-3.17, 7.13, 8.3], [-0.44, 6.99, 8.35], [-1.78, 9.38, 8.38], [-3.12, 8.52, 10.59], [-1.86, 6.08, 10.42], [0.81, 6.2, 10.58], [-0.42, 8.6, 10.6], [4.98, 7.05, 1.74], [3.63, 9.4, 1.68], [0.91, 9.42, 1.74], [2.28, 7.05, 1.76], [6.34, 6.27, 3.95], [4.99, 8.63, 3.94], [2.28, 8.62, 3.94], [3.64, 6.27, 3.98], [7.69, 5.5, 6.17], [0.93, 7.84, 6.2], [3.64, 7.86, 6.2], [4.99, 5.46, 6.17], [0.92, 9.39, 8.37], [2.26, 7.05, 8.39], [4.97, 6.96, 8.38], [2.35, 8.55, 10.56], [3.6, 6.21, 10.59], [6.32, 6.21, 10.6], [5.03, 8.47, 10.85], [-3.2, 4.68, 8.59]]}, "run_times": ["search for forms and paths on the learned potential PET-MAD, 14 runs (107 to 144 atoms): 2 to 2,182 s each on 8 vCPUs (AMD EPYC, Intel Xeon).", "search for forms and paths on the learned potential PET-MAD, 2 runs (143 to 145 atoms): 800 to 5,731 s each on 16 vCPUs (Intel Xeon).", "force constants on the learned potential PET-MAD, from which DFT's optimiser starts, 11 runs (143 to 144 atoms): 42 to 195 s each on 8 vCPUs (AMD EPYC, Intel Xeon).", "r²SCAN relaxations of forms, paths and saddles in the DFT code, 12 runs (143 to 144 atoms): 17 to 255 s each on one H100.", "r²SCAN single point, with a search for lower electronic states, in the DFT code, 13 runs (107 to 144 atoms): 45 to 75 s each on one H100.", "PBEsol stresses of the perfect crystal, for its lattice, in the DFT code (1 atoms): 5 s on 16 vCPUs (AMD EPYC).", "PBEsol single point, with a search for lower electronic states, in the DFT code, 9 runs (107 to 144 atoms): 20 to 37 s each on one H100.", "RPBE stresses of the perfect crystal, for its lattice, in the DFT code (1 atoms): 5 s on 16 vCPUs (AMD EPYC).", "RPBE single point, with a search for lower electronic states, in the DFT code, 9 runs (107 to 144 atoms): 21 to 48 s each on one H100.", "r²SCAN single point, with a search for lower electronic states, in the DFT code, 2 runs (108 to 144 atoms): 42 to 49 s each on one H200.", "PBEsol single point, with a search for lower electronic states, in the DFT code, 2 runs (108 to 144 atoms): 110 to 323 s each on 16 vCPUs (AMD EPYC).", "RPBE single point, with a search for lower electronic states, in the DFT code, 2 runs (108 to 144 atoms): 113 to 300 s each on 16 vCPUs (AMD EPYC).", "r²SCAN relaxations of forms, paths and saddles in the DFT code, 7 runs (107 to 108 atoms): 246 to 1,227 s each on 8 vCPUs (AMD EPYC, AMD EPYC 9755, Intel Xeon, Intel Xeon Platinum 8488C)."]}